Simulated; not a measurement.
{"formula": "MnIn12", "space_group": "Im-3", "property": "Bader charges", "method": {"name": "r²SCAN, with Bader's analysis of the density", "program": "our DFT code", "known_error": "In our tests on over 100 crystals, our DFT code's and VASP's mean charges of an element differed by 0.01 e in the median, and by about 0.3 e at most, in perchlorates, where our DFT code's match a calculation with all the electrons."}, "notes": ["A Bader charge is not an oxidation state: in a salt it's usually smaller, and in an alloy it also counts how the atoms share the space.", "Our own script averages the atoms' charges, and gives any maximum of the density on a bond between two like atoms of a non-metal or metalloid to those atoms.", "Electrons between the atoms, as in an electride, count as an atom's unless the density has a maximum there.", "The remaining notes are on the crystal's structure and ground state.", "r²SCAN can give a metal moments that are too large, or that the real one lacks, and can choose the wrong order."], "caution": "The crystal's structure or ground state is in some doubt; see the notes after the results.", "structure": {"cell": {"a": 8.648}, "sites": [["Mn", "2a", 0, 0, 0], ["In", "24g", 0, 0.1863, 0.3074]], "relaxed_in": "r²SCAN", "starting_structure": "a guess, made by putting other elements into another crystal's structure, and relaxing or resizing it with learned potentials"}, "values": {"mean_charges_e": {"Mn": 0.36, "In": -0.03}, "mean_basin_volumes_Å3": {"Mn": 16.6, "In": 25.6}}, "ground_state": {"method": "r²SCAN", "program": "our DFT code", "energy_above_hull_meV_per_atom": 24, "magnetic_order": "antiferromagnetic", "kind_of_order_is_decided_in_this_method": false}, "notes_on_the_results": {"notes": ["The remaining notes are on the crystal's structure and ground state.", "The magnetic order is undecided, since the orders that were compared may have ended in different structures or states."]}, "run_times": {"this_property": ["Our DFT code, r²SCAN single point with Bader charges (26 atoms, 128 k-points, spin-polarised): 29 s on 16 vCPUs (AMD EPYC)."]}}